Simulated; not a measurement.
{"formula": "FrOsF6", "space_group": "R-3", "property": "orbital make-up of the electronic states", "method": {"name": "r²SCAN, with Löwdin's projections of the states", "program": "our DFT code", "known_error": "In our tests on 61 crystals, our DFT code and VASP agreed within 0.05 eV on a centre and 1 point on a share nine times in ten, but another choice of orbitals often changes a share by 10 to 60% of itself, and typically moves a centre by 0.1 eV, or by 0.3 for an early metal's d and 0.7 for a metal's p."}, "notes": ["Our DFT code projects the states on free atoms' orbitals, made orthogonal by Löwdin's method, and our own script averages over energy, so counts and shares are approximate.", "A shell's centre is the mean energy of the middle 80% of its filled states, over all its element's atoms, and its marks are the means around their 10% and 90% points. Its count includes its share of the bonds, so a formally empty shell has one too.", "What a shell has below the lowest energy that is counted, as in the 2s bands of N, O and F, is left out, so its count can be short.", "Energies are from the valence-band top, and states are counted down to −12 eV. A shell may have gaps between its marks, so its centre is a mean and needn't be a level. Weight in a distant band can pull a mark far out, and the centre too.", "The shares of the highest filled and the lowest empty state are means over any states that are degenerate with them. Those within 0.3 eV can differ, since a flatter band nearby can outweigh that state.", "The rest of the states lies in shells that aren't named, such as most elements' outer s, or in no orbital, as between the atoms. Most metals' empty p shells aren't projected on, so their neighbours' counts and shares take in part of that weight.", "These states are calculated without spin–orbit coupling, which would split Os 5d.", "The remaining notes are on the crystal's structure and ground state.", "Nearly all the compounds of Fr from which the hull is built are copies of like elements' compounds, so a missing competing phase is likelier than usual.", "With spin–orbit coupling a gap in r²SCAN is usually too narrow, so it needn't be nearer the real one than the gap without.", "The magnetic orders were compared without spin–orbit coupling, which is strong on Os, and can change which is lowest.", "r²SCAN can choose the wrong magnetic order, or give one to a crystal that really has none."], "caution": "The crystal's structure or ground state is in some doubt; see the notes after the results.", "structure": {"cell": {"a": 7.963, "c": 8.182}, "sites": [["Fr", "3a", 0, 0, 0], ["Os", "3b", 0, 0, 0.5], ["F", "18f", 0.0463, 0.2113, 0.6353]], "relaxed_in": "r²SCAN", "starting_structure": "a guess, made by putting other elements into another crystal's structure, with its cell estimated from like compounds, by learned potentials and a fit to DFT's volumes"}, "values": {"filled_shells": {"Os 5d": {"electrons_per_atom": 5.0, "centre_eV": -4.26, "lower_mark_eV": -6.7, "upper_mark_eV": 0.0}, "F 2p": {"electrons_per_atom": 5.5, "centre_eV": -3.85, "lower_mark_eV": -6.3, "upper_mark_eV": -2.3}}, "shares_within_0.3_eV_of_the_valence_band_top_percent": {"Os 5d": 53, "F 2p": 45, "the rest": 2}, "shares_within_0.3_eV_of_the_conduction_band_bottom_percent": {"Os 5d": 70, "F 2p": 28, "the rest": 2}, "shares_of_the_highest_filled_state_percent": {"Os 5d": 53, "F 2p": 45, "the rest": 2}, "shares_of_the_lowest_empty_state_percent": {"Os 5d": 70, "F 2p": 28, "the rest": 2}}, "ground_state": {"method": "r²SCAN", "program": "our DFT code", "energy_above_hull_meV_per_atom": 0, "magnetic_order": "antiferromagnetic"}, "notes_on_the_results": {"notes": ["The remaining notes are on the crystal's structure and ground state.", "Without a U, the gap in r²SCAN of a compound with moments on an open d shell can be several times too narrow."]}, "run_times": {"this_property": ["Our DFT code, r²SCAN single point with density of states (16 atoms, 4×4×4 k-mesh, 9×9×9 k-mesh for the density of states, spin-polarised): 42 s on 16 vCPUs (Intel Xeon)."]}}